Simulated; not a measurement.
{"material": "F-43m CdS(110) on P4₃2₁2 Cu₂S(101)", "family": "junctions of semiconductors and insulators", "design": {"substrate": "Cu2S", "film": "CdS F-43m", "fit": 1}, "method": "One abrupt interface between two stoichiometric slabs in vacuum, at 0 K, with the film strained to the substrate. Indices are on the axes of each space group's standard setting. Each crystal was relaxed beforehand in r²SCAN+rVV10 in VASP. The learned potential PET-MAD ranked its faces and endings, and with D3 chose the arrangement, and but for magnetic metals and some other magnets set the film's thinning and inner displacements and each slab's far face, which DFT holds as they are. r²SCAN+rVV10 in our DFT code (PAW, 480 eV, dipole correction) relaxed up to 6 Å on each side of the interface, and the same atoms of each slab alone, for up to three pairs of endings. The values are those of the pair with the highest work of separation less the cost of its two cuts, which is the potential's less what the bare slabs gain in DFT. Band edges are those of the unstrained bulk crystals in HSE06, plus any spin–orbit shift from r²SCAN in VASP, lined up by the atoms' potentials in each slab's middle, and followed to the interface along any field there.", "check_against_measurements": {"summary": "The valence offsets were compared with published measurements on 103 pairs, whatever face was measured, and the conduction offsets on 40, many of them derived from measured gaps. They were 0.91 and 0.93 eV off (root mean square). Half of the valence offsets were within 0.38 eV, but 19 missed by over 1 eV, and the worst by 3.9 eV. Sorted afterwards, those with a face that is said to be made neutral by a partly filled plane, or with a warning of a field, did no better than predicting no change, and those with a gap of over 6 eV were about 1.2 eV off. The work and the dipole are unchecked. About a fifth of the library was added after this comparison: most of its magnets, ordered alloys and semimetals, every crystal of over 24 atoms, and those with Pr, Nd or a noble gas.", "properties": {"valence offset": {"bar": "missed, with a mean error in a change of 0.92 eV, against a bar of 0.35 and 1.76 for predicting no change", "least_change_taken_as_resolved": "0.95 eV"}, "conduction offset": {"bar": "missed, with a mean error in a change of 0.70 eV, against a bar of 0.35 and 1.42 for predicting no change", "least_change_taken_as_resolved": "0.95 eV"}}}, "known_limit": "Our DFT code often warns that a k-mesh, which is shifted off Γ, lacks the crystal's symmetry. For 107 bulk crystals with that warning, the HSE06 gaps were within 0.1 eV of VASP's. Its effect on the slabs is untested.", "warnings": ["Nothing tests how far the two crystals would react in time, or whether this interface could be grown. Other faces, endings or oxygen contents can give very different values."], "caution": "Some of these results are doubtful; see the notes after them.", "substrate": {"formula": "Cu2S", "space_group": "P4_32_12", "lattice_lengths_A": [3.968, 3.968, 11.116], "face": "(101)", "cells_in_the_ending": 1, "outer_planes_before_relaxing": "Cu, S at 0.9 Å, Cu at 1.2 Å, Cu₂ at 1.6 Å", "on_the_relaxed_bare_face": "each element's outermost atom lies at a depth of 0.0 Å for S and 0.4 Å for Cu", "hse06_gap_eV": 1.32, "r2scan_rvv10_gap_without_spin_orbit_coupling_eV": 0.51, "spin_orbit_coupling_included": true, "bare_ionisation_energy_eV": 5.54, "bare_electron_affinity_eV": 4.22}, "film": {"formula": "CdS", "space_group": "F-43m", "lattice_lengths_A": [5.862, 5.862, 5.862], "face": "(110)", "cells_in_the_ending": 1, "outer_planes_before_relaxing": "CdS, CdS at 2.1 Å", "on_the_relaxed_bare_face": "each element's outermost atom lies at a depth of 0.0 Å for S and 0.7 Å for Cd", "note": "The lattice lengths are the unstrained crystal's, and the bare levels the strained film's.", "hse06_gap_eV": 2.11, "r2scan_rvv10_gap_without_spin_orbit_coupling_eV": 1.5, "spin_orbit_coupling_included": true, "bare_ionisation_energy_eV": 6.7, "bare_electron_affinity_eV": 4.59}, "fit": "2 cells of CdS(110) on 1 of Cu₂S(101), with [1-10] along [010], in 46.8 Å² and 116 atoms; the film is strained by +0.7% and −4.3% in the plane and +1.5% along its normal", "values": {"valence_offset_eV": -1.03, "conduction_offset_eV": -0.24, "work_of_separation_J_per_m2": 0.7, "shortest_distance_across_A": 2.22, "interface_dipole_eV": 0.12, "alignment": "staggered (type II), with the lower conduction edge in CdS and the higher valence edge in Cu₂S"}, "standard_errors": {}, "definitions": {"valence_offset_eV": "The film's valence edge less the substrate's.", "conduction_offset_eV": "The film's conduction edge less the substrate's.", "work_of_separation_J_per_m2": "The energy to part the interface into two relaxed slabs, with the film still strained.", "shortest_distance_across_A": "The shortest distance between an atom of the substrate and one of the film.", "interface_dipole_eV": "How far joining raises the film's levels against the substrate's, from where a common vacuum level puts them."}, "search": ["the learned potential PET-MAD, with D3's dispersion, relaxed 32 placings, and has a work of separation of 0.74 J/m² for this one", "Cu₂S ends, before relaxing and in one cell of its face, in Cu, S at 0.9 Å, Cu at 1.2 Å, Cu₂ at 1.6 Å", "CdS ends, before relaxing and in one cell of its face, in CdS, CdS at 2.1 Å"], "other_endings": [], "bonding": "shortest distance across 2.22 Å (S–Cu, the film's atom first); contacts within 1.17 times their covalent radii and 0.7 Å of both atoms' shortest: S–Cu 4.3 per nm² at 2.22–2.23 Å, Cd–Cu 4.3 per nm² at 2.81–2.95 Å, Cd–S 2.1 per nm² at 2.87 Å", "structure": {"cell_A": [[3.968, 0.0, 0.0], [0.0, 11.803, 0.0], [0.0, 0.0, 57.6]], "symbols": "Cu S Cu Cu Cu S S Cu Cu Cu S Cu Cu S Cu Cu Cu S S Cu Cu Cu S Cu Cu S Cu Cu Cu S S Cu Cu Cu S Cu Cu S Cu Cu Cu S S Cu Cu Cu S Cu Cu S Cu Cu Cu S S Cu Cu Cu S Cu Cu S Cu Cu Cu S S Cu Cu Cu S Cu Cd S Cd S Cd S Cd S Cd S Cd S Cd S Cd S Cd S Cd S Cd S Cd S Cd S Cd S Cd S Cd S Cd S Cd S Cd S Cd S Cd S Cd S", "substrate_atoms": 72, "positions_from_the_learned_potential_A": [[0.33, 9.28, 7.09], [2.31, 8.39, 6.7], [2.37, 1.16, 8.0], [2.31, 10.47, 7.88], [3.38, 7.19, 8.14], [0.28, 11.8, 7.69], [1.91, 3.26, 8.48], [3.88, 4.15, 8.97], [1.49, 8.33, 9.24], [0.45, 1.54, 9.54], [0.52, 6.28, 9.75], [0.3, 10.56, 9.63], [2.54, 5.67, 10.6], [2.29, 9.86, 10.7], [2.27, 3.01, 10.7], [3.64, 8.0, 11.1], [1.63, 0.18, 11.4], [3.65, 1.33, 11.64], [1.97, 4.51, 12.47], [0.01, 5.6, 12.78], [1.33, 9.55, 12.78], [0.65, 2.77, 13.1], [0.01, 7.8, 13.4], [3.96, 11.73, 13.42], [1.98, 7.15, 14.33], [1.99, 11.09, 14.35], [2.64, 4.32, 14.66], [3.32, 9.34, 14.97], [1.99, 1.48, 14.98], [3.96, 2.57, 15.29], [1.97, 5.85, 16.2], [1.33, 10.88, 16.52], [0.01, 6.94, 16.52], [0.65, 4.1, 16.83], [0.01, 9.13, 17.14], [3.96, 1.27, 17.16], [1.98, 8.49, 18.07], [1.99, 0.62, 18.09], [2.64, 5.65, 18.4], [1.99, 2.81, 18.71], [3.32, 10.67, 18.71], [3.96, 3.9, 19.03], [1.97, 7.18, 19.94], [0.01, 8.27, 20.26], [1.33, 0.41, 20.26], [0.65, 5.43, 20.57], [0.01, 10.47, 20.88], [3.96, 2.6, 20.9], [1.98, 9.82, 21.81], [1.99, 1.95, 21.83], [2.64, 6.99, 22.13], [1.99, 4.15, 22.45], [3.32, 0.2, 22.45], [3.96, 5.24, 22.76], [1.77, 8.43, 23.62], [3.75, 9.6, 23.8], [1.84, 1.91, 24.14], [0.49, 6.7, 24.53], [0.43, 0.05, 24.38], [0.5, 4.08, 24.7], [2.46, 11.23, 25.29], [2.45, 3.49, 25.66], [2.65, 8.09, 25.66], [3.85, 1.59, 25.99], [1.83, 5.59, 26.45], [3.86, 6.64, 26.9], [2.02, 9.84, 27.02], [1.39, 3.23, 27.63], [0.02, 10.9, 27.46], [0.35, 8.33, 28.25], [0.08, 1.36, 28.3], [2.03, 0.63, 27.58], [2.95, 5.15, 50.2], [0.96, 3.9, 50.9], [0.96, 2.62, 48.76], [2.95, 1.07, 48.55], [2.95, 5.53, 46.47], [0.96, 3.98, 46.57], [0.96, 2.63, 44.43], [2.94, 1.08, 44.43], [2.95, 5.58, 42.33], [0.96, 4.03, 42.33], [0.96, 2.63, 40.23], [2.94, 1.08, 40.23], [2.95, 5.58, 38.12], [0.96, 4.03, 38.12], [0.96, 2.63, 36.02], [2.94, 1.08, 36.02], [2.91, 5.43, 34.02], [0.92, 3.91, 33.84], [0.97, 2.77, 31.52], [2.94, 1.17, 31.74], [3.39, 5.93, 29.65], [1.39, 4.35, 29.54], [2.95, 11.05, 50.2], [0.96, 9.8, 50.9], [0.96, 8.52, 48.76], [2.95, 6.97, 48.55], [2.95, 11.43, 46.47], [0.96, 9.88, 46.57], [0.96, 8.53, 44.43], [2.94, 6.98, 44.43], [2.95, 11.48, 42.33], [0.96, 9.93, 42.33], [0.96, 8.53, 40.23], [2.94, 6.98, 40.23], [2.95, 11.48, 38.12], [0.96, 9.93, 38.12], [0.96, 8.53, 36.02], [2.94, 6.98, 36.02], [2.99, 11.62, 33.87], [1.01, 10.05, 34.0], [0.93, 8.37, 32.19], [2.91, 6.87, 31.94], [2.52, 11.17, 30.06], [0.55, 9.61, 30.03]], "relaxed_positions_A": [[0.33, 9.28, 7.09], [2.31, 8.39, 6.7], [2.37, 1.16, 8.0], [2.31, 10.47, 7.88], [3.38, 7.19, 8.14], [0.28, 11.8, 7.69], [1.91, 3.26, 8.48], [3.88, 4.15, 8.97], [1.49, 8.33, 9.24], [0.45, 1.54, 9.54], [0.52, 6.28, 9.75], [0.3, 10.56, 9.63], [2.54, 5.67, 10.6], [2.29, 9.86, 10.7], [2.27, 3.01, 10.7], [3.64, 8.0, 11.1], [1.63, 0.18, 11.4], [3.65, 1.33, 11.64], [1.97, 4.51, 12.47], [0.01, 5.6, 12.78], [1.33, 9.55, 12.78], [0.65, 2.77, 13.1], [0.01, 7.8, 13.4], [3.96, 11.73, 13.42], [1.98, 7.15, 14.33], [1.99, 11.09, 14.35], [2.64, 4.32, 14.66], [3.32, 9.34, 14.97], [1.99, 1.48, 14.98], [3.96, 2.57, 15.29], [1.97, 5.85, 16.2], [1.33, 10.88, 16.52], [0.01, 6.94, 16.52], [0.65, 4.1, 16.83], [0.01, 9.13, 17.14], [3.96, 1.27, 17.16], [1.98, 8.49, 18.07], [1.99, 0.62, 18.09], [2.64, 5.65, 18.4], [1.99, 2.81, 18.71], [3.32, 10.67, 18.71], [3.96, 3.9, 19.03], [1.97, 7.18, 19.94], [0.01, 8.27, 20.26], [1.33, 0.41, 20.26], [0.65, 5.43, 20.57], [0.01, 10.47, 20.88], [3.96, 2.6, 20.9], [1.98, 9.82, 21.81], [1.99, 1.95, 21.83], [2.64, 6.99, 22.13], [1.99, 4.15, 22.45], [3.32, 0.2, 22.45], [3.96, 5.24, 22.76], [1.77, 8.43, 23.63], [3.75, 9.59, 23.81], [1.78, 1.92, 24.16], [0.45, 6.71, 24.54], [0.4, 0.04, 24.39], [0.5, 4.11, 24.7], [2.42, 11.22, 25.32], [2.44, 3.49, 25.65], [2.63, 8.09, 25.68], [3.85, 1.58, 26.01], [1.81, 5.58, 26.44], [3.84, 6.62, 26.91], [2.0, 9.82, 27.06], [1.45, 3.2, 27.65], [-0.0, 10.91, 27.47], [0.38, 8.32, 28.25], [0.06, 1.37, 28.33], [2.01, 0.65, 27.6], [2.94, 5.11, 50.24], [0.96, 3.86, 50.94], [0.96, 2.58, 48.8], [2.94, 1.03, 48.59], [2.94, 5.5, 46.51], [0.96, 3.94, 46.61], [0.96, 2.59, 44.47], [2.94, 1.04, 44.47], [2.94, 5.54, 42.37], [0.96, 3.99, 42.37], [0.96, 2.59, 40.27], [2.94, 1.04, 40.27], [2.94, 5.54, 38.16], [0.96, 3.99, 38.16], [0.96, 2.59, 36.06], [2.94, 1.04, 36.06], [2.9, 5.39, 34.05], [0.92, 3.86, 33.87], [0.96, 2.74, 31.53], [2.93, 1.13, 31.76], [3.4, 5.94, 29.66], [1.4, 4.34, 29.57], [2.94, 11.01, 50.24], [0.96, 9.77, 50.94], [0.96, 8.48, 48.8], [2.94, 6.94, 48.59], [2.94, 11.4, 46.51], [0.96, 9.85, 46.61], [0.96, 8.5, 44.47], [2.94, 6.94, 44.47], [2.94, 11.45, 42.37], [0.96, 9.89, 42.37], [0.96, 8.5, 40.27], [2.94, 6.94, 40.27], [2.94, 11.45, 38.16], [0.96, 9.89, 38.16], [0.96, 8.5, 36.06], [2.94, 6.94, 36.06], [2.98, 11.59, 33.89], [1.0, 10.02, 34.06], [0.95, 8.34, 32.24], [2.93, 6.85, 31.99], [2.53, 11.14, 30.03], [0.56, 9.57, 30.07]], "largest_force_eV_per_A": 0.014}, "notes_on_the_results": {"warnings": ["The joined cell has rearranged, moving an atom of Cu in Cu₂S by 1.7 Å, and another search could end elsewhere.", "Alone, the slab of Cu₂S has rearranged, moving an atom of Cu by 1.2 Å. Its bare levels are that slab's, and the work is measured against it."]}, "run_times": ["structure search with the learned potential PET-MAD and D3 (116 atoms): 236 s on 16 vCPUs (AMD EPYC).", "r²SCAN+rVV10 potentials and edges of a bulk crystal in our DFT code, 2 runs (2 to 12 atoms): 11 to 13 s each on 16 vCPUs (Intel Xeon).", "HSE06 band edges of a bulk crystal in our DFT code, 2 runs (2 to 12 atoms): 7 to 13 s each on 16 vCPUs (AMD EPYC, Intel Xeon).", "r²SCAN+rVV10 relaxation of a slab in our DFT code, 3 runs (44 to 116 atoms): 35 to 312 s each on 16 vCPUs (AMD EPYC, Intel Xeon).", "r²SCAN+rVV10 single point of a slab in our DFT code, 3 runs (44 to 116 atoms): 25 to 142 s each on 16 vCPUs (AMD EPYC, Intel Xeon)."]}